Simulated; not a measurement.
{"material": "P4/mmm TiAl(110) on Pnma CaZrO₃(010)", "family": "metals on semiconductors and insulators", "design": {"substrate": "CaZrO3", "film": "TiAl", "fit": 1}, "method": "One abrupt interface between two stoichiometric slabs in vacuum, at 0 K, with the film strained to the substrate. Each crystal was relaxed beforehand in r²SCAN+rVV10 in VASP. The learned potential PET-MAD ranked its faces and endings, and with D3 chose the arrangement, and but for a ferromagnet set the film's thinning and inner displacements and each slab's far face, which DFT holds as they are. r²SCAN+rVV10 in our DFT code (PAW, 480 eV, dipole correction) relaxed up to 6 Å on each side of the interface, and the same atoms of each slab alone, for up to three pairs of endings. The values are those of the pair with the highest work of separation less what its two cuts cost in the potential. Band edges are those of the unstrained bulk crystals in HSE06, plus any spin–orbit shift from r²SCAN in VASP, lined up by the atoms' potentials in each slab's middle, and followed to the interface along any field there.", "check_against_measurements": {"summary": "The barriers were compared with published measurements on 249 pairs, whatever face was measured and with a pair's two barriers related by its measured gap, and were 0.45 eV off for electrons and 0.53 for holes (root mean square), with the largest misses on wide gaps. Their differences between two substrates under one metal beat predicting none, though for electrons only narrowly without the gaps of over 5 eV, but those between two metals on one substrate didn't: they were 0.44 eV off against 0.38, though 70% of those measured at 0.2 eV or more had the right sign. The works were compared with those of 62 pairs, mostly from liquid drops on ceramics or glass and then raised by 28% (the median by which the solid metals' calculated surface energies exceed their liquids' measured surface tensions), and were 0.76 J/m² too high on average, most of all on nitrides, SiC and diamond, and their differences were worse than predicting none (1.04 against 0.54 J/m²). The dipole is unchecked. Where two metals' barriers were calculated to differ by 0.65 eV or more, the measured difference was typically a third of that, so a ranking of metals is the calculation's, and may not hold in real contacts. The 25 electron barriers that were calculated at 0.6 eV or less, with 1.5 eV or more for holes, were 0.5 eV too low on average. About a fifth of the library was added after this comparison: most of its magnets, ordered alloys and semimetals, every crystal of over 24 atoms, and those with Pr, Nd or a noble gas. Eleven electron barriers with those metals, seven of them Cr's, were then 0.77 eV off, or 0.43 without Cr on BN, which was 2.2 eV too low. Three more were stopped unfinished.", "properties": {"electron barrier": {"bar": "missed, with an error in a change of substrate of 0.63 eV, against a bar of 0.40 and 1.31 for predicting no change", "least_change_taken_as_resolved": "0.65 eV"}, "hole barrier": {"bar": "missed, with an error in a change of substrate of 0.80 eV, against a bar of 0.40 and 1.71 for predicting no change", "least_change_taken_as_resolved": "0.8 eV"}}, "failed": {"a barrier's change between two metals on one substrate": "an error of 0.44 eV, against a bar of 0.40 and 0.38 for predicting no change", "work of separation": "an error in a change of 1.04 J/m², against a bar of 0.45 and 0.54 for predicting no change"}}, "known_limit": "Against measurements of liquid metals on crystals with a gap, this method's works of separation did worse than predicting no change. They are those of ideal, clean faces, and can be many times the measured ones, above all on diamond, SiC and nitrides. Where a line on other endings gives only their values, their warnings weren't printed. Such an ending may have a field, charge in its bands, next to no gap or rearranged atoms, as about half of those in a test of junctions did.", "warnings": ["Nothing tests whether the two crystals would react, or whether this interface could be grown. Other faces, endings or oxygen contents can give very different values."], "substrate": {"formula": "CaZrO3", "space_group": "Pnma", "lattice_lengths_A": [5.766, 7.999, 5.572], "face": "(010)", "cells_in_the_ending": 1, "outer_planes_before_relaxing": "O₂, Zr₂ at 0.5 Å, O₂ at 0.9 Å, Ca₂O₂ at 2.5 Å", "hse06_gap_eV": 5.63, "spin_orbit_coupling_included": true, "bare_ionisation_energy_eV": 7.04, "bare_electron_affinity_eV": 1.41}, "film": {"formula": "TiAl", "space_group": "P4/mmm", "lattice_lengths_A": [2.806, 2.806, 4.061], "face": "(110)", "cells_in_the_ending": 1, "outer_planes_before_relaxing": "TiAl, TiAl at 2.0 Å", "bare_work_function_eV": 4.22}, "fit": "2 cells of TiAl(110) on 1 of CaZrO₃(010), with [1-11] along [001], in 32.1 Å² and 74 atoms; the film is strained by +1.9% and −2.2% in the plane and +0.2% along its normal", "values": {"electron_barrier_eV": 1.4, "hole_barrier_eV": 4.23, "work_of_separation_J_per_m2": 1.87, "shortest_distance_across_A": 1.96, "interface_dipole_eV": 1.41}, "standard_errors": {}, "definitions": {"electron_barrier_eV": "The substrate's conduction edge less the Fermi level.", "hole_barrier_eV": "The Fermi level less the substrate's valence edge.", "work_of_separation_J_per_m2": "The energy to part the interface into two relaxed slabs, with the film still strained.", "shortest_distance_across_A": "The shortest distance between an atom of the substrate and one of the film.", "interface_dipole_eV": "How far joining raises the film's levels against the substrate's, from where a common vacuum level puts them."}, "search": ["the learned potential PET-MAD, with D3's dispersion, relaxed 32 placings of 2 pairs of endings, and has a work of separation of 2.08 J/m² for this one", "CaZrO₃ ends, before relaxing and in one cell of its face, in O₂, Zr₂ at 0.5 Å, O₂ at 0.9 Å, Ca₂O₂ at 2.5 Å", "TiAl ends, before relaxing and in one cell of its face, in TiAl, TiAl at 2.0 Å"], "other_endings": ["in the same DFT with CaZrO₃ ending in Ca₂O₂, O₂ at 1.5 Å, Zr₂ at 2.0 Å, O₂ at 2.5 Å, which ranks 0.06 J/m² behind: electron barrier 0.74 eV, hole barrier 4.89 eV, dipole +3.26 eV and work of separation 1.82 J/m²"], "bonding": "shortest distance across 1.96 Å (Ti–O, the film's atom first); contacts within 1.17 times their covalent radii and 0.7 Å of both atoms' shortest: Ti–O 6.2 per nm² at 1.96–2.00 Å, Al–Zr 6.2 per nm² at 2.89–2.92 Å", "structure": {"cell_A": [[5.572, 0.0, 0.0], [0.0, 5.766, 0.0], [0.0, 0.0, 44.8]], "symbols": "Ca Ca O O O O Zr Zr O O Ca Ca O O O O Zr Zr O O Ca Ca O O O O Zr Zr O O Ca Ca O O O O Zr Zr O O Ca Ca O O O O Zr Zr O O Ti Al Ti Al Ti Al Ti Al Ti Al Ti Al Ti Al Ti Al Ti Al Ti Al Ti Al Ti Al", "substrate_atoms": 50, "positions_from_the_learned_potential_A": [[2.93, 0.35, 7.36], [5.43, 3.23, 7.36], [3.32, 2.58, 7.18], [5.04, 5.46, 7.18], [1.05, 1.76, 8.7], [1.74, 4.64, 8.7], [0.02, 0.01, 9.12], [2.77, 2.89, 9.12], [4.54, 3.95, 9.54], [3.82, 1.06, 9.54], [2.84, 5.46, 11.16], [5.51, 2.58, 11.16], [2.19, 3.13, 11.16], [0.6, 0.25, 11.16], [3.88, 1.15, 12.69], [4.48, 4.03, 12.69], [2.79, 2.88, 13.14], [0.0, 0.0, 13.14], [1.69, 4.61, 13.6], [1.1, 1.73, 13.6], [2.71, 0.3, 15.14], [0.08, 3.18, 15.14], [3.38, 2.64, 15.14], [4.97, 5.53, 15.14], [1.1, 1.73, 16.69], [1.69, 4.61, 16.69], [0.0, 0.0, 17.14], [2.79, 2.88, 17.14], [4.48, 4.03, 17.6], [3.88, 1.15, 17.6], [2.86, 5.46, 19.14], [5.5, 2.58, 19.14], [2.19, 3.12, 19.14], [0.6, 0.24, 19.14], [3.88, 1.15, 20.68], [4.47, 4.03, 20.69], [2.78, 2.88, 21.12], [0.0, 5.76, 21.12], [1.68, 4.6, 21.59], [1.1, 1.72, 21.59], [2.69, 0.31, 23.13], [0.09, 3.2, 23.13], [3.42, 2.62, 23.14], [4.93, 5.5, 23.14], [1.16, 1.64, 24.54], [1.64, 4.53, 24.56], [0.0, 0.08, 25.07], [2.79, 2.96, 25.08], [4.75, 3.76, 25.47], [3.63, 0.9, 25.5], [4.21, 1.99, 37.62], [4.21, 4.87, 37.62], [0.04, 3.43, 35.64], [0.04, 0.55, 35.68], [4.22, 1.99, 33.67], [1.43, 1.99, 33.68], [0.01, 3.44, 31.73], [0.05, 0.56, 31.68], [4.22, 2.0, 29.69], [1.43, 1.99, 29.72], [5.31, 3.57, 27.33], [0.2, 0.56, 27.89], [1.42, 4.87, 37.62], [1.43, 1.99, 37.62], [2.82, 0.55, 35.64], [2.82, 3.44, 35.68], [1.43, 4.87, 33.67], [4.22, 4.88, 33.68], [2.85, 0.54, 31.73], [2.81, 3.43, 31.68], [1.42, 4.87, 29.77], [4.21, 4.89, 29.64], [3.1, 0.59, 27.34], [2.62, 3.4, 27.89]], "relaxed_positions_A": [[2.93, 0.35, 7.36], [5.43, 3.23, 7.36], [3.32, 2.58, 7.18], [5.04, 5.46, 7.18], [1.05, 1.76, 8.7], [1.74, 4.64, 8.7], [0.02, 0.01, 9.12], [2.77, 2.89, 9.12], [4.54, 3.95, 9.54], [3.82, 1.06, 9.54], [2.84, 5.46, 11.16], [5.51, 2.58, 11.16], [2.19, 3.13, 11.16], [0.6, 0.25, 11.16], [3.88, 1.15, 12.69], [4.48, 4.03, 12.69], [2.79, 2.88, 13.14], [0.0, 0.0, 13.14], [1.69, 4.61, 13.6], [1.1, 1.73, 13.6], [2.71, 0.3, 15.14], [0.08, 3.18, 15.14], [3.38, 2.64, 15.14], [4.97, 5.53, 15.14], [1.1, 1.73, 16.69], [1.69, 4.61, 16.69], [0.0, 0.0, 17.14], [2.79, 2.88, 17.14], [4.48, 4.03, 17.6], [3.88, 1.15, 17.6], [2.86, 5.46, 19.14], [5.5, 2.58, 19.14], [2.19, 3.12, 19.14], [0.6, 0.24, 19.14], [3.89, 1.16, 20.66], [4.46, 4.05, 20.66], [2.79, 2.88, 21.13], [-0.01, 5.76, 21.13], [1.67, 4.6, 21.6], [1.1, 1.72, 21.58], [2.68, 0.31, 23.15], [0.11, 3.19, 23.16], [3.44, 2.62, 23.13], [4.91, 5.51, 23.14], [1.16, 1.62, 24.53], [1.65, 4.53, 24.58], [-0.01, 0.07, 25.06], [2.82, 2.95, 25.08], [4.75, 3.78, 25.49], [3.64, 0.93, 25.54], [4.21, 2.01, 37.69], [4.22, 4.89, 37.69], [0.04, 3.45, 35.71], [0.04, 0.57, 35.75], [4.22, 2.01, 33.74], [1.44, 2.01, 33.74], [0.0, 3.48, 31.78], [0.06, 0.58, 31.74], [4.22, 2.02, 29.72], [1.44, 2.01, 29.77], [5.34, 3.58, 27.39], [0.21, 0.58, 27.93], [1.43, 4.89, 37.69], [1.43, 2.01, 37.69], [2.83, 0.57, 35.71], [2.83, 3.45, 35.75], [1.44, 4.89, 33.74], [4.22, 4.89, 33.74], [2.87, 0.54, 31.78], [2.81, 3.43, 31.74], [1.43, 4.9, 29.83], [4.22, 4.9, 29.68], [3.1, 0.62, 27.4], [2.63, 3.44, 27.93]], "largest_force_eV_per_A": 0.005}, "run_times": ["structure search with the learned potential PET-MAD and D3 (74 atoms): 161 s on 16 vCPUs (AMD EPYC).", "r²SCAN+rVV10 potentials and edges of a bulk crystal in our DFT code (20 atoms): 6 s on 16 vCPUs (AMD EPYC).", "HSE06 band edges of a bulk crystal in our DFT code (20 atoms): 22 s on 60 vCPUs (AMD EPYC).", "r²SCAN+rVV10 relaxation of a slab in our DFT code, 5 runs (24 to 74 atoms): 21 to 270 s each on 16 vCPUs (AMD EPYC, Intel Xeon).", "r²SCAN+rVV10 single point of a slab in our DFT code, 5 runs (24 to 74 atoms): 15 to 132 s each on 16 vCPUs (AMD EPYC, Intel Xeon)."]}